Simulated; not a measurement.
{"formula": "Li4IrO5", "space_group": "P-1", "property": "infrared spectrum", "method": {"name": "PBEsol+U (U = 2.5 eV on Ir), from the harmonic vibrations at Γ and the Born charges", "program": "dft", "known_error": "In our tests of r²SCAN on 200 measured infrared and Raman lines of 41 crystals, half of the frequencies were within 1.6% and nine in ten within 7%, soft ones worst, but no intensity was compared with a measurement; none of those tests was in PBEsol+U."}, "notes": ["By symmetry, the optical modes are 27Ag, seen in Raman spectra alone; and 30Au, seen in infrared spectra alone.", "The lines are at their harmonic, transverse frequencies. Stability away from Γ wasn't calculated. Only some are described one by one, mostly the strongest. Intensities are areas, averaged over directions and for a mole of the formula as it's written. A relative one has the largest as 100, and is null where symmetry forbids the line. Only the main shares of the kinetic energy are given. A line with no motion named may still stretch bonds.", "The values leave out spin–orbit coupling.", "The remaining notes are on the crystal's structure and ground state.", "With spin–orbit coupling a gap in r²SCAN is usually too narrow, so it needn't be nearer the real one than the gap without.", "The magnetic orders were compared without spin–orbit coupling, which is strong on Ir, and can change which is lowest.", "r²SCAN can choose the wrong magnetic order, or give one to a crystal that really has none."], "caution": "Some of these results are doubtful; see the notes after them.", "values": {"infrared_active_lines": 30, "strongest_line_cm-1": 346, "its_intensity_km_per_mol": 768, "total_intensity_km_per_mol": 7581, "highest_polar_longitudinal_frequency_cm-1": 718, "lines": [{"frequency_cm-1": 105, "symmetry": "Ag", "relative_intensity": null, "raman_active": true, "kinetic_energy": "Ir 71%, O 22%", "motion": "turns Ir₂O₁₀ groups"}, {"frequency_cm-1": 276, "symmetry": "Au", "relative_intensity": 46, "raman_active": false, "kinetic_energy": "O 47%, Li 41%"}, {"frequency_cm-1": 346, "symmetry": "Au", "relative_intensity": 100, "raman_active": false, "kinetic_energy": "Li 54%, O 42%"}, {"frequency_cm-1": 356, "symmetry": "Au", "relative_intensity": 76, "raman_active": false, "kinetic_energy": "Li 59%, O 40%"}, {"frequency_cm-1": 363, "symmetry": "Au", "relative_intensity": 52, "raman_active": false, "kinetic_energy": "O 51%, Li 47%"}, {"frequency_cm-1": 377, "symmetry": "Au", "relative_intensity": 50, "raman_active": false, "kinetic_energy": "Li 78%, O 21%"}, {"frequency_cm-1": 412, "symmetry": "Au", "relative_intensity": 58, "raman_active": false, "kinetic_energy": "O 50%, Li 49%"}, {"frequency_cm-1": 566, "symmetry": "Au", "relative_intensity": 47, "raman_active": false, "kinetic_energy": "O 73%, Li 20%", "motion": "stretches Ir–O"}, {"frequency_cm-1": 608, "symmetry": "Au", "relative_intensity": 97, "raman_active": false, "kinetic_energy": "O 84%", "motion": "stretches Ir–O antisymmetrically"}, {"frequency_cm-1": 722, "symmetry": "Ag", "relative_intensity": null, "raman_active": true, "kinetic_energy": "O 95%", "motion": "stretches Ir–O symmetrically"}], "all_absorbing_lines_cm-1": [148, 195, 228, 248, 263, 265, 276, 276, 293, 310, 318, 325, 346, 356, 363, 364, 377, 388, 393, 403, 412, 421, 439, 447, 494, 566, 608, 638, 671, 689], "their_relative_intensities": [38, 35, 4, 23, 9, 24, 4, 46, 7, 20, 22, 11, 100, 76, 52, 29, 50, 19, 15, 17, 58, 29, 18, 41, 6, 47, 97, 41, 24, 25]}, "structure": {"cell": {"a": 5.036, "b": 5.068, "c": 7.695, "alpha": 108.48, "beta": 101.61, "gamma": 101.18}, "sites": [["Li", "1a", 0, 0, 0], ["Li", "1f", 0.5, 0, 0.5], ["Li", "2i", 0.0753, 0.1964, 0.6923], ["Li", "2i", 0.1976, 0.3928, 0.3949], ["Li", "2i", 0.28, 0.5994, 0.1016], ["Ir", "2i", 0.3928, 0.788, 0.7869], ["O", "2i", 0.0694, 0.6062, 0.8451], ["O", "2i", 0.1644, 0.8093, 0.5678], ["O", "2i", 0.2741, 0.011, 0.2515], ["O", "2i", 0.3689, 0.1759, 0.9573], ["O", "2i", 0.4478, 0.428, 0.6633]], "relaxed_in": "r²SCAN", "starting_structure": "a guess, made by putting other elements into another crystal's structure, and relaxing or resizing it with learned potentials"}, "ground_state": {"method": "r²SCAN", "program": "dft", "energy_above_hull_meV_per_atom": 0, "magnetic_order": "antiferromagnetic"}, "notes_on_the_results": {"notes": ["Perturbation theory here doesn't take r²SCAN with spin, so the crystal was relaxed again in PBEsol+U, with a U of 2.5 eV on Ir. These results are for that crystal, and the structure that is given is the one from which it began. The new cell is 0.3% smaller, and its gap on the k-mesh is 0.69 eV.", "The second strongest line, at 608 cm⁻¹, is 97% as strong as the strongest, so a small error could make them change places.", "The Born charges, as means over directions and each element's atoms, are 1.19 for Li, 4.90 for Ir and −1.93 for O.", "The remaining notes are on the crystal's structure and ground state.", "Without a U, the gap in r²SCAN of a compound with moments on an open d shell can be several times too narrow."]}, "run_times": {"this_property": ["PBEsol+U single point, 3 runs (40 atoms, spin-polarised): from 20 s (120 k-points) to 2.1 min (192 k-points) on 16 vCPUs (AMD EPYC), summing to 2.8 min.", "PBEsol+U relaxation (40 atoms, 64 k-points, spin-polarised, 6 steps): 3.3 min on 16 vCPUs (Intel Xeon).", "PBEsol+U single point with band energies, 2 runs (40 atoms, 120 k-points, spin-polarised): 47 s (bands at 60 k-points) and 2.6 min (bands at 251 k-points) on 16 vCPUs (AMD EPYC).", "PBEsol+U DFPT Γ-point phonons, permittivity and Born charges with their ground state (40 atoms, 120 k-points, 288-point k-mesh for the field's response in a reduced basis, spin-polarised): 2.6 h on 32 vCPUs (AMD EPYC).", "Together these used 85 vCPU-hours."]}}